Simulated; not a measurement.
{"formula": "Ni2CoSe4", "space_group": "Imma", "property": "orbital make-up of the electronic states", "method": {"name": "r²SCAN, with Löwdin's projections of the states", "program": "our DFT code", "known_error": "In our tests on 61 crystals, our DFT code and VASP agreed within 0.05 eV on a centre and 1 point on a share nine times in ten, but another choice of orbitals often changes a share by 10 to 60% of itself, and typically moves a centre by 0.1 eV, or by 0.3 for an early metal's d and 0.7 for a metal's p."}, "notes": ["Our DFT code projects the states on free atoms' orbitals, made orthogonal by Löwdin's method, and our own script averages over energy, so counts and shares are approximate.", "A shell's centre is the mean energy of the middle 80% of its filled states, over all its element's atoms, and its marks are the means around their 10% and 90% points. Its count includes its share of the bonds, so a formally empty shell has one too.", "Energies are from the Fermi level, and states are counted down to −12 eV, or −17 for Se 4p. A shell may have gaps between its marks, so its centre is a mean and needn't be a level. Weight in a distant band can pull a mark far out, and the centre too.", "Densities of states are of both spins, and are converged to about 5%, except beside narrow peaks and in dips. Those at the Fermi level are averaged over about 0.1 eV, so beside a steep edge they take in its tail.", "The rest of the states lies in shells that aren't named, such as most elements' outer s, or in no orbital, as between the atoms. Most metals' empty p shells aren't projected on, so their neighbours' counts and shares take in part of that weight.", "These states are calculated without spin–orbit coupling, which would split Se 4p."], "caution": "The crystal's structure or ground state is in some doubt; see the notes after the results.", "values": {"filled_shells": {"Ni 3d": {"electrons_per_atom": 8.7, "centre_eV": -2.27, "lower_mark_eV": -4.3, "upper_mark_eV": -0.9}, "Co 3d": {"electrons_per_atom": 7.8, "centre_eV": -1.93, "lower_mark_eV": -4.2, "upper_mark_eV": -0.8}, "Se 4p": {"electrons_per_atom": 4.4, "centre_eV": -4.13, "lower_mark_eV": -6.3, "upper_mark_eV": -1.3}}, "states_at_the_fermi_level_per_eV_per_atom": 0.42, "mean_states_per_eV_per_atom_in_ranges_from_the_fermi_level": {"−1.5 to 0 eV": 0.93, "−0.3 to 0 eV": 0.47, "0 to 0.3 eV": 0.42, "0 to 1.5 eV": 0.59}, "shares_at_the_fermi_level_percent": {"Se 4p": 46, "Ni 3d": 34, "Co 3d": 14, "the rest": 5}, "states_at_the_fermi_level_per_eV_per_atom_of_its_element": {"Ni 3d": 0.5, "Co 3d": 0.41, "Se 4p": 0.34}}, "structure": {"cell": {"a": 6.943, "b": 7.022, "c": 9.865}, "sites": [["Ni", "4a", 0, 0, 0], ["Ni", "4e", 0, 0.25, 0.626], ["Co", "4c", 0.25, 0.25, 0.25], ["Se", "8h", 0, 0.0205, 0.2429], ["Se", "8i", 0.2345, 0.25, 0.0101]], "relaxed_in": "r²SCAN", "starting_structure": "a guess, made by putting other elements into another crystal's structure, and relaxing or resizing it with learned potentials"}, "ground_state": {"method": "r²SCAN", "program": "our DFT code", "energy_above_hull_meV_per_atom": 0, "magnetic_order": "none"}, "notes_on_the_results": {"notes": ["Within 1.5 eV of the Fermi level the density of states, per eV and atom and averaged over about 0.1 eV, is highest (1.88) at the lower end of that range. Within 1.5 eV of the Fermi level it is lowest (0.36) at −0.35 eV.", "The remaining notes are on the crystal's structure and ground state.", "Learned potentials relaxed some other structures of this formula and put them higher, and DFT didn't calculate them, so one may still be lower."]}, "run_times": {"this_property": ["Our DFT code, r²SCAN single point with density of states (14 atoms, 6×6×6 k-mesh, 12×12×12 k-mesh for the density of states): 77 s on 16 vCPUs (Intel Xeon)."]}}